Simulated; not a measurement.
{"reaction": "Al(C2H5)2I + HI → Al(C2H5)I2 + C2H6", "what": "Protolysis in the gas: the I of HI takes the place of C2H5 on Al, and that leaves with its H.", "about": "One reaction of two uncharged molecules in the gas. The first is a precursor for atomic layer or chemical vapour deposition, a fragment of one or the product of its earlier exchanges, and the other a co-reactant, etchant, by-product or radical that it may meet. Such reactions run where doses overlap, and are only analogues of those on a surface. The reaction was listed by rule, so the same pair may react faster in another way, and its molecules may never have been made. Each is taken as a monomer, though some, such as BH3 and many of Al's, dimerise. Formulas show which atoms are joined, and no multiple bonds.", "method": {"program": "PySCF 2.15.1, in Gaussian basis sets with density fitting. Elements beyond Kr have scalar-relativistic core potentials, and lighter ones no relativity.", "search": "The learned potential OrbMol-v2 searched each molecule's shapes, conformers and spins. It sought the path from random guesses with the bonds half made, and by drawing the free molecules together, and followed each saddle down on both sides. Isomers of one complex are taken to interconvert freely.", "structures": "The lowest few forms of each molecule and the lowest path's saddles were relaxed in ωB97X-D3(BJ), in def2-TZVP with def2-SVP on C and H. So were that path's intermediates, and the reactants' complex and the deepest one where the potential binds them by over 34 kJ/mol, in one whole spin. That functional also gave the harmonic vibrations (by finite differences), the dipoles, the Mayer bond orders and the Hirshfeld charges, whose free atoms are spherical, spin-restricted Hartree–Fock ones.", "energies": "Single points on those structures in def2-TZVPD, with no counterpoise correction. ωB97M-V is the main method, and each molecule has the spin that is lowest in it. Open shells are unrestricted, and so is a singlet saddle, pair's complex or molecule with a partly filled d shell, where ωB97X-D3(BJ) finds that lower. Those states were tested for stability only in that functional, from which the others start. The d⁰ molecules of Cr, Ru and Os were tested too, unless a doubt says otherwise, but are taken as open shells only where all four functionals prefer that by 8 kJ/mol or more, since exact exchange favours it. Other singlet molecules are restricted and untested. r²SCAN has no exact exchange, and usually puts barriers too low. Spin–orbit coupling is left out, but for the levels of free O, OH and halogen atoms, which are from separate first-order PBE0 runs in our DFT code.", "CCSD(T)": "On restricted Hartree–Fock orbitals with a frozen core, in def2-TZVPP, plus MP2's change on going to def2-QZVPP. It isn't extrapolated to a complete basis. Transition metals' outer s and p shells, and the d shells of Ga to Br and In to I, are correlated in these valence bases with no counterpoise correction, which overbinds their saddles and complexes (by up to 26 kJ/mol, or 39%, in a few tests in MP2).", "thermal_terms": "Ideal gases at 1 bar, of rigid rotors with unscaled harmonic vibrations, each in one conformer. The entropy of modes under about 100 cm⁻¹ is damped by Grimme's formula. All the methods share these terms.", "rates": "Transition-state theory from the free reactants over each saddle, with Eckart's tunnelling. That is in series with their meeting, as hard spheres 5 Å across, and with the products' parting, by detailed balance with such a meeting (or for a single product, with its falling apart at kT/h). They're forward rates, in the limit of high pressure, with any complex in a steady state. An error of 10 kJ/mol changes one eightfold at 300 °C. The shared entropies' error can be tenfold too, and isn't in the spread."}, "known_errors": ["Against measurements on small molecules, ωB97M-V missed three of our five marks. Its reaction enthalpies are off by 7 kJ/mol on average (8%) in 27 cases with no transition metal, which passed, and by 20 (24%) in 14 with one, which missed. Its 16 rates of abstraction are off threefold on average, which passed. Its 12 other rates are off twentyfold, and their changes between like cases by 106%, which missed. The worst are its only two of transition metals: Ti(NMe2)4 with NH3 is ten million times too slow, for no known reason, and Fe(CO)4 with H2, which changes spin, 20,000 times too fast. Its 20 activation energies are off by 7 kJ/mol (42%), which missed. In that order CCSD(T), which lacks that Ti case, is off by 6%, 16%, elevenfold, eightfold and 21%. Four more cases have no calculated rate. Nearly all the rates are of silanes and germanes, and none is of Mo, W, Ru, Rh or Ir, nor of an exchange between centres, a silylation, an addition to an oxo or a transfer of O.", "In 47 random cases with a rate, most of them small, a separate search from other random starts gave one over ten times higher in 1 (2%), by 300,000 times, and over ten times lower in 2.", "DFT refines only the potential's lowest saddle for a stage, unless that fails. "], "molecules": {"Al(C2H5)2I": {"spin": "singlet", "reacting_bonds": ["Al–C 1.95 Å, order 1.06"], "charges_e": ["Al +0.51"], "dipole_D": 2.23, "symmetry_number": 2}, "HI": {"spin": "singlet", "reacting_bonds": ["H–I 1.61 Å, order 0.99"], "dipole_D": 0.51, "symmetry_number": 1}, "Al(C2H5)I2": {"spin": "singlet", "reacting_bonds": ["Al–I 2.45 Å, order 1.23"], "charges_e": ["Al +0.43"], "dipole_D": 1.84, "symmetry_number": 1}, "C2H6": {"spin": "singlet", "reacting_bonds": ["H–C 1.10 Å, order 0.98"], "dipole_D": 0.0, "symmetry_number": 6}}, "reaction_enthalpy_at_298_K_kJ_mol": {"ωB97M-V": -149.6, "PW6B95-D3(BJ)": -157.1, "PBE0-D3(BJ)": -155.5, "r²SCAN-D4": -156.3, "CCSD(T)": -155.1, "range": "7.5 kJ/mol, 5% of their mean size", "signs": "agree"}, "of_which_zero_point_kJ_mol": 15.1, "reaction_entropy_at_298_K_J_mol_K": 6.8, "ωB97M-V_reaction_free_energy_at_1_bar_kJ_mol": {"100 °C": -152.4, "200 °C": -153.1, "300 °C": -153.6, "400 °C": -153.9}, "paths": [{"whole_spin": "singlet", "tries": 176, "path": "The lowest found. A lower one may exist.", "stages": [{"saddle_between": "the reactants' complex and the products' complex, by descents on the potential, whose saddle is like this one", "imaginary_mode_cm-1": "577i", "enthalpy_over_the_free_reactants_at_298_K_kJ_mol": {"ωB97M-V": 9.9, "PW6B95-D3(BJ)": -0.4, "PBE0-D3(BJ)": -11.3, "r²SCAN-D4": -12.3, "CCSD(T)": 5.3, "range": "22.2 kJ/mol, of values near zero", "signs": "differ"}, "of_which_zero_point_kJ_mol": 2.2, "entropy_at_298_K_J_mol_K": -149.1, "parting": ["Al–C 2.02 Å, order 0.87", "H–I 1.74 Å, order 0.68"], "forming": ["Al–I 2.82 Å, order 0.45", "H–C 1.74 Å, order 0.13"], "other_bonds_between_the_two": ["Al–H 1.93 Å, order 0.13"], "charge_on_the_first_reactants_atoms_e": -0.09, "structure_Å": "Al 0.00 0.00 0.00; C 0.23 -0.25 -1.99; H 1.24 -0.68 -1.84; H 0.43 0.66 -2.59; C -0.64 -1.25 -2.75; H -1.66 -0.86 -2.92; H -0.76 -2.19 -2.18; H -0.22 -1.51 -3.74; C 1.14 1.26 0.94; H 2.15 0.83 0.99; H 1.23 2.18 0.33; C 0.64 1.61 2.35; H 1.31 2.31 2.87; H 0.56 0.71 2.98; H -0.36 2.07 2.32; I -0.78 -2.07 1.10; I -2.33 1.52 -0.48; H -1.09 0.73 -1.41"}], "lowest_complexes_found": [{"what": "the reactants' complex", "enthalpy_over_the_free_reactants_at_298_K_kJ_mol": {"ωB97M-V": -25.6, "PW6B95-D3(BJ)": -27.7, "PBE0-D3(BJ)": -29.1, "r²SCAN-D4": -22.5, "range": "6.6 kJ/mol, 25% of their mean size", "signs": "agree"}, "entropy_at_298_K_J_mol_K": -128.9, "parting": ["Al–C 1.95 Å, order 1.06", "H–I 1.61 Å, order 0.96"], "forming": ["Al–I 2.91 Å, order 0.34", "H–C 4.40 Å, order 0.00"], "charge_on_the_first_reactants_atoms_e": -0.25}]}], "rates": {"°C": [100, 200, 300, 400], "log10_rate_constant_cm3_per_molecule_and_s": {"ωB97M-V": [-15.5, -15.1, -14.8, -14.6], "PW6B95-D3(BJ)": [-14.1, -14.0, -13.9, -13.8], "PBE0-D3(BJ)": [-12.7, -12.9, -12.9, -13.0], "r²SCAN-D4": [-12.5, -12.7, -12.8, -12.9], "CCSD(T)": [-14.9, -14.6, -14.4, -14.2], "range": [3.0, 2.4, 2.0, 1.7]}, "ωB97M-V_log10_chance_per_collision": [-5.9, -5.6, -5.3, -5.1], "ωB97M-V_limited_at_300_°C_by": "a saddle", "ωB97M-V_tunnelling_factor_at_the_highest_saddle": [1.2, 1.1, 1.1, 1.1]}, "run_times": ["search over shapes, conformers and spins, with the learned potential OrbMol-v2, 4 runs (2 to 16 atoms): 7 to 53 s each on 4 vCPUs (AMD EPYC, Intel Xeon).", "ωB97X-D3(BJ) relaxations and vibrations, and single points in four functionals, in PySCF, 2 runs (10 to 16 atoms): 251 to 534 s each on 8 vCPUs (AMD EPYC).", "ωB97X-D3(BJ) relaxations and vibrations, and single points in four functionals, in PySCF, 2 runs (2 to 8 atoms): 11 to 34 s each on 4 vCPUs (AMD EPYC).", "search for a reaction's path, with the learned potential OrbMol-v2, 2 runs (18 atoms): 503 to 522 s each on 16 vCPUs (AMD EPYC).", "ωB97X-D3(BJ) saddle search and vibrations, and single points in four functionals, in PySCF (18 atoms): 1,583 s on 8 vCPUs (Intel Xeon).", "ωB97X-D3(BJ) relaxation of a complex, its vibrations, and single points in four functionals, in PySCF (18 atoms): 1,011 s on 8 vCPUs (AMD EPYC).", "CCSD(T) in a triple-zeta basis, and MP2 in that and a quadruple-zeta one, in PySCF (18 atoms): 3,722 s on 32 vCPUs (AMD EPYC).", "CCSD(T) in a triple-zeta basis, and MP2 in that and a quadruple-zeta one, in PySCF, 2 runs (10 to 16 atoms): 590 to 2,051 s each on 16 vCPUs (AMD EPYC).", "CCSD(T) in a triple-zeta basis, and MP2 in that and a quadruple-zeta one, in PySCF, 2 runs (2 to 8 atoms): 5 to 32 s each on 4 vCPUs (AMD EPYC, Intel Xeon)."]}